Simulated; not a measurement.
{"property": "segregation of a dopant, solute or vacancy to a planar fault", "host": "Nb", "host_structure": "bcc", "fault": "coherent twin boundary on (1 1 2)", "guest": "Be on a site of Nb", "series": ["Guests on sites of Nb at the coherent twin boundary on (1 1 2) in bcc Nb"], "definition": "A segregation energy is that of the cell with the guest at a site, less that with it at the reference, 8.8 Å from the fault's middle. A negative one means that the fault binds the guest. The crystal is mirrored across the boundary. As the clean fault relaxed, its two sides moved 0.5 Å sideways from the ideal structure's.", "method": "r²SCAN, with plane waves and PAW, in a fixed periodic cell of 156 sites, in which the faults lie 18 Å apart and the guest 9.3 Å from its images. The learned potential PET-MAD, which knows no charge, relaxed 15 starts, with the guest or its neighbours pushed off each site. r²SCAN relaxed every atom, from each ideal site, keeping each start's symmetry, with each grain's centre held sideways. The plane waves faded out smoothly about a cutoff of 330 eV, with Gaussian smearing of 0.2 eV, and energies are taken to zero width. It was relaxed on 4×4×1 k-points, and its energy is on 7×6×2 (generalised). The DFT code's search for lower electronic states ran on each final structure, on the coarser mesh, and included magnetic ones. PBEsol and RPBE repeated the main sites as single points on r²SCAN's structures, at 300 and 300 eV. The structures were scaled by 0.991 for PBEsol and 1.008 for RPBE, which brings the pure host to that functional's own volume. There is no spin–orbit coupling, and no vibration or temperature. Neighbours are listed out to 3.49 Å, or to 1.22 times the nearest one's distance if that is more.", "known_errors": "These segregation energies haven't been checked against measurements. Wider or longer cells, or denser k-meshes, moved the energies of ten substitutional solutes in nonmagnetic elemental metals by 0.005 eV (5%) on average, and at most by 0.02. Larger cells weren't tried in compounds. A search with three times the starts and no symmetry changed one of 13 cases drawn at random, none of them an interstitial, by over 0.01 eV. That was Ni in TiN, by 0.06, which can leave its site in several directions. A metal's expansion is an estimate, corrected by the finer mesh's stress and a guessed stiffness, and can differ by 0.05 Å from its relaxed structure's.", "doubts": ["Some of these results are doubtful; see the notes after them."], "segregation_energy_on_the_site_nearest_the_fault's_middle_eV": {"r2SCAN": -0.137, "PBEsol": -0.12, "RPBE": -0.122}, "agreement": "The methods agree on the sign. They span 0.017, or 13% of their mean size.", "sites": [{"height_ang": -0.68, "segregation_energy_eV": {"r2SCAN": -0.137, "PBEsol": -0.12, "RPBE": -0.122}, "r2SCAN": {"without_the_guest": {"neighbours_ang": "1 Nb at 2.805, 2 Nb at 2.842, 2 Nb at 2.861, 1 Nb at 2.908, 4 Nb at 3.060, 1 Nb at 3.242, 2 Nb at 3.380", "bader_charge_e": 0.01}, "neighbours_ang": "1 Nb at 2.746, 2 Nb at 2.770, 1 Nb at 2.775, 1 Nb at 2.785, 1 Nb at 2.808, 2 Nb at 2.969, 2 Nb at 3.059, 1 Nb at 3.130, 2 Nb at 3.336", "move_off_the_site_ang": 0.1, "bader_charge_e": -0.08, "segregation_on_the_coarser_mesh_eV": -0.112}}, {"height_ang": -2.06, "segregation_energy_eV": {"r2SCAN": -0.116, "PBEsol": -0.076, "RPBE": -0.112}, "r2SCAN": {"without_the_guest": {"neighbours_ang": "1 Nb at 2.805, 1 Nb at 2.829, 4 Nb at 2.844, 2 Nb at 2.861, 1 Nb at 3.287, 2 Nb at 3.299, 2 Nb at 3.380", "bader_charge_e": -0.03}, "neighbours_ang": "1 Nb at 2.710, 2 Nb at 2.747, 1 Nb at 2.764, 1 Nb at 2.776, 1 Nb at 2.805, 2 Nb at 2.865, 1 Nb at 3.029, 2 Nb at 3.241, 2 Nb at 3.391", "move_off_the_site_ang": 0.19, "bader_charge_e": -0.17, "segregation_on_the_coarser_mesh_eV": -0.106}}, {"height_ang": -3.38, "segregation_energy_eV": {"r2SCAN": 0.07}, "r2SCAN": {"without_the_guest": {"neighbours_ang": "2 Nb at 2.846, 1 Nb at 2.851, 2 Nb at 2.861, 2 Nb at 2.866, 1 Nb at 2.908, 1 Nb at 3.242, 2 Nb at 3.289, 2 Nb at 3.299, 1 Nb at 3.320", "bader_charge_e": 0.02}, "neighbours_ang": "3 Nb at 2.792, 1 Nb at 2.812, 4 Nb at 2.837, 1 Nb at 3.161, 2 Nb at 3.199, 2 Nb at 3.304, 1 Nb at 3.323", "move_off_the_site_ang": 0.07, "bader_charge_e": -0.08, "segregation_on_the_coarser_mesh_eV": 0.088}}, {"height_ang": -7.44, "segregation_energy_eV": {"r2SCAN": -0.042}, "r2SCAN": {"without_the_guest": {"neighbours_ang": "5 Nb at 2.859, 3 Nb at 2.866, 1 Nb at 3.295, 4 Nb at 3.304, 1 Nb at 3.319", "bader_charge_e": 0.0}, "neighbours_ang": "2 Nb at 2.796, 4 Nb at 2.813, 2 Nb at 2.819, 1 Nb at 3.251, 2 Nb at 3.262, 1 Nb at 3.276, 2 Nb at 3.281", "move_off_the_site_ang": 0.01, "bader_charge_e": -0.12, "segregation_on_the_coarser_mesh_eV": -0.048}}, {"height_ang": -8.78, "role": "the reference", "stands_at_eV": 0.0, "r2SCAN": {"without_the_guest": {"neighbours_ang": "8 Nb at 2.861, 6 Nb at 3.305", "bader_charge_e": 0.0}, "neighbours_ang": "2 Nb at 2.793, 4 Nb at 2.811, 2 Nb at 2.820, 2 Nb at 3.258, 4 Nb at 3.272", "move_off_the_site_ang": 0.0, "bader_charge_e": -0.12}}], "relaxation_volume_at_the_reference_from_the_cell's_pressure_r2SCAN_ang3": -7.4, "clean_fault_r2SCAN": {"energy_mJ_per_m2": 239, "expansion_along_the_normal_ang": 0.03, "volume_for_each_site_ang3": 18.06}, "perfect_crystal_r2SCAN": {"space_group": "Im-3m (229)", "unstrained_cell_to_which_the_indices_refer": {"a_ang": 3.304, "b_ang": 3.304, "c_ang": 3.304, "alpha": 90.0, "beta": 90.0, "gamma": 90.0}, "bulk_modulus_at_fixed_shape_and_sites_GPa": 174}, "structures_r2SCAN": {"about": "The atoms are those nearest the guest, in Å from it, with z along the fault's normal.", "cell_ang": [[0.0, -9.344, 0.0], [8.583, 4.672, 0.0], [0.0, 0.0, 35.13]], "at_a_height_of_-0.68_ang": ["Be 0.000 0.000 0.000", "Nb -0.449 0.000 2.709", "Nb 0.865 -2.301 -1.278", "Nb 0.865 2.301 -1.278", "Nb -2.775 0.000 0.067", "Nb -1.034 0.000 -2.586", "Nb 2.806 0.000 0.116", "Nb -1.341 2.259 1.384", "Nb -1.341 -2.259 1.384", "Nb 1.498 -2.269 1.403", "Nb 1.498 2.269 1.403", "Nb 1.813 0.000 -2.552", "Nb -1.976 2.354 -1.296", "Nb -1.976 -2.354 -1.296", "Nb 2.437 0.000 2.879", "Nb -3.374 0.000 2.787", "Nb -0.044 -2.337 -3.945", "Nb 3.742 -2.329 -1.268", "Nb -0.044 2.337 -3.945", "Nb 3.742 2.329 -1.268", "Nb 0.041 4.672 0.070", "Nb -3.878 0.000 -2.620", "Nb 0.431 -2.301 4.102", "Nb 0.431 2.301 4.102", "Nb -4.216 2.332 1.427", "Nb -4.216 -2.332 1.427", "Nb -2.401 2.306 4.109", "Nb -2.401 -2.306 4.109"], "at_the_reference": ["Be 0.000 0.000 0.000", "Nb 0.925 0.000 2.636", "Nb -0.925 0.000 -2.636", "Nb 0.939 -2.299 -1.316", "Nb -0.939 2.299 1.316", "Nb 0.939 2.299 -1.316", "Nb -0.939 -2.299 1.316", "Nb 2.820 0.000 0.001", "Nb -2.820 0.000 -0.001", "Nb 1.892 0.000 -2.652", "Nb -1.892 0.000 2.652", "Nb 1.890 -2.321 1.323", "Nb -1.890 2.321 -1.323", "Nb 1.890 2.321 1.323", "Nb -1.890 -2.321 -1.323", "Nb -0.004 -2.335 4.024", "Nb 0.004 -2.335 -4.024", "Nb -0.004 2.335 4.024", "Nb 0.004 2.335 -4.024", "Nb 3.806 0.000 2.681", "Nb -3.806 0.000 -2.681", "Nb 0.000 4.672 0.000", "Nb -3.822 2.348 1.327", "Nb 3.822 -2.348 -1.327", "Nb -3.822 -2.348 1.327", "Nb 3.822 2.348 -1.327"]}, "notes_on_the_results": {"doubts": ["The two farthest sites differ by 0.042 eV, or 31% of the largest energy near the fault, so the reference is that uncertain."]}, "run_times": ["r²SCAN relaxation of the perfect crystal, in the DFT code (1 atoms): 10 s on 8 vCPUs (AMD EPYC).", "a search of a boundary's structures on the learned potential PET-MAD (26 atoms): 52 s on 16 vCPUs (AMD EPYC).", "r²SCAN relaxation of a fault, with single points of it and of the perfect crystal, in the DFT code (26 atoms): 2,596 s on 16 vCPUs (Intel Xeon).", "a search of a guest's sites and forms on the learned potential PET-MAD (156 atoms): 40 s on 16 vCPUs (Intel Xeon).", "r²SCAN runs of the wide cell without a guest, in the DFT code, 2 runs (156 atoms): 166 to 1,792 s each on 16 vCPUs (AMD EPYC, AMD EPYC 9755).", "r²SCAN relaxation and single point of a guest at one site, in the DFT code, 5 runs (156 atoms): 62 to 71 s each on one H100.", "PBEsol search for the perfect crystal's volume, in the DFT code (1 atoms): 4 s on 8 vCPUs (AMD EPYC).", "PBEsol single points on r²SCAN's structures, in the DFT code, 3 runs (156 atoms): 854 to 2,199 s each on 16 vCPUs (AMD EPYC, Intel Xeon, Intel Xeon 6975P-C).", "RPBE search for the perfect crystal's volume, in the DFT code (1 atoms): 4 s on 8 vCPUs (AMD EPYC).", "RPBE single points on r²SCAN's structures, in the DFT code, 3 runs (156 atoms): 889 to 1,047 s each on 16 vCPUs (AMD EPYC, Intel Xeon)."]}